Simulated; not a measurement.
{"series": "On chlorides, heavier halides and chlorinated surfaces, a metal atom takes 2 PEt₃", "what_changes": "the surface", "about": "These values are gathered from the members' own records, and the series may have further members that aren't given here. A pair of members is compared in the methods that have both. The methods disagree on it if two put it in opposite orders, each by more than any stated margin, and it's otherwise too close to tell if one is within that margin. Signs are counted likewise. A percentage is null where the mean size is within the margin. Agreement between methods doesn't show that they're right.", "quantities": [{"quantity": "the energy to take up the last ligand, in eV"}, {"quantity": "the energy for the atom to leave with its ligands, in eV"}, {"quantity": "the energy of the whole removal from this site, in eV"}, {"quantity": "the energy of the whole removal from the bulk crystal, in eV", "methods_and_checks": ["A model of a step in thermal atomic layer etching. Materials and reagents are varied systematically, so this pair needn't be a known or workable etch. Each value is the energy of its equation's right side less the left, so a large positive one is a very unfavourable step. What isn't in square brackets is a gas. Each gas is the one written molecule, though some would condense or form dimers, as those of Al and Ga do strongly. Plane-wave PAW DFT, with no zero-point terms. Learned potentials proposed the structures, r²SCAN+rVV10 converged them, and any other method is a single point on those. RPBE has no dispersion term, so can put a state that dispersion binds, as it does a large adsorbed molecule, far too high. This sort of step hasn't been checked against measurements on surfaces. With two or more ligands on the atom, one search alone can miss a far lower form. "], "members": [{"member": "CoCl₂(10-14)", "note": "[Co's share of the crystal] + 2 PEt₃ → CoCl₂(PEt₃)₂. In r²SCAN+rVV10 another spin of CoCl₂(PEt₃)₂ lies within 0.3 eV, which the other methods didn't calculate and may prefer. It doesn't depend on the face. Its own record lists a doubt.", "r²SCAN+rVV10": -0.93, "HSE06-D3(BJ)": -0.7, "rev-vdW-DF2": -1.15, "RPBE": -1.26, "ωB97M-V": -0.46}, {"member": "CoCl₂(10-14) with one added CoCl₂ unit", "note": "[Co's share of the crystal] + 2 PEt₃ → CoCl₂(PEt₃)₂. In r²SCAN+rVV10 another spin of CoCl₂(PEt₃)₂ lies within 0.3 eV, which the other methods didn't calculate and may prefer. It doesn't depend on the face.", "r²SCAN+rVV10": -0.93, "HSE06-D3(BJ)": -0.7, "rev-vdW-DF2": -1.15, "RPBE": -1.26, "ωB97M-V": -0.46}, {"member": "CuCl(110)", "note": "[Cu's share of the crystal] + 2 PEt₃ → CuCl(PEt₃)₂. It doesn't depend on the face. Its own record lists a doubt.", "r²SCAN+rVV10": -1.12, "HSE06-D3(BJ)": -0.81, "rev-vdW-DF2": -1.07, "RPBE": -1.19, "ωB97M-V": -0.83}, {"member": "CuCl₂(001)", "note": "[Cu's share of the crystal] + 2 PEt₃ → CuCl₂(PEt₃)₂. It doesn't depend on the face. Its own record lists a doubt.", "r²SCAN+rVV10": -1.24, "HSE06-D3(BJ)": -1.09, "rev-vdW-DF2": -1.29, "RPBE": -1.28}, {"member": "LaCl₃(10-10)", "note": "[La's share of the crystal] + 2 PEt₃ → LaCl₃(PEt₃)₂. It doesn't depend on the face.", "r²SCAN+rVV10": 1.13, "HSE06-D3(BJ)": 1.08, "rev-vdW-DF2": 0.98, "RPBE": 0.05, "ωB97M-V": 1.4}, {"member": "MgCl₂(10-14)", "note": "[Mg's share of the crystal] + 2 PEt₃ → MgCl₂(PEt₃)₂. It doesn't depend on the face.", "r²SCAN+rVV10": 0.32, "HSE06-D3(BJ)": 0.28, "rev-vdW-DF2": 0.28, "RPBE": 0.07, "ωB97M-V": 0.43}, {"member": "MnCl₂(10-14)", "note": "[Mn's share of the crystal] + 2 PEt₃ → MnCl₂(PEt₃)₂. It doesn't depend on the face.", "r²SCAN+rVV10": -0.2, "HSE06-D3(BJ)": -0.11, "ωB97M-V": 0.06}, {"member": "NiCl₂(10-14)", "note": "[Ni's share of the crystal] + 2 PEt₃ → NiCl₂(PEt₃)₂. In r²SCAN+rVV10 another spin of NiCl₂(PEt₃)₂ lies within 0.3 eV, which the other methods didn't calculate and may prefer. The Ni ion's spin changes, on which methods differ much. It doesn't depend on the face.", "r²SCAN+rVV10": -0.92, "HSE06-D3(BJ)": -0.65, "rev-vdW-DF2": -1.59, "RPBE": -1.42, "ωB97M-V": -0.49}, {"member": "NiCl₂(10-14) with one added NiCl₂ unit", "note": "[Ni's share of the crystal] + 2 PEt₃ → NiCl₂(PEt₃)₂. In r²SCAN+rVV10 another spin of NiCl₂(PEt₃)₂ lies within 0.3 eV, which the other methods didn't calculate and may prefer. The Ni ion's spin changes, on which methods differ much. It doesn't depend on the face.", "r²SCAN+rVV10": -0.92, "HSE06-D3(BJ)": -0.65, "rev-vdW-DF2": -1.59, "RPBE": -1.42, "ωB97M-V": -0.49}, {"member": "α-PdCl₂(110)", "note": "[Pd's share of the crystal] + 2 PEt₃ → PdCl₂(PEt₃)₂. It doesn't depend on the face.", "r²SCAN+rVV10": -2.42, "HSE06-D3(BJ)": -2.32, "rev-vdW-DF2": -2.32, "RPBE": -2.32}, {"member": "δ-ZnCl₂(100)", "note": "[Zn's share of the crystal] + 2 PEt₃ → ZnCl₂(PEt₃)₂. It doesn't depend on the face.", "r²SCAN+rVV10": -0.87, "HSE06-D3(BJ)": -0.83, "rev-vdW-DF2": -0.81, "RPBE": -0.77, "ωB97M-V": -0.71}]}]}